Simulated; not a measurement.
{"material": "R-3m NaLuS₂(0001) on Pmc2₁ ScAlN₂(110) [wurtzite (10-10)]", "family": "junctions of semiconductors and insulators", "design": {"substrate": "ScAlN2", "film": "NaLuS2", "fit": 1}, "method": "One abrupt interface between two stoichiometric slabs in vacuum, at 0 K, with the film strained to the substrate. Indices are on the axes of each space group's standard setting. Each crystal was relaxed beforehand in r²SCAN+rVV10 in VASP. The learned potential PET-MAD ranked its faces and endings, and with D3 chose the arrangement, and but for magnetic metals and some other magnets set the film's thinning and inner displacements and each slab's far face, which DFT holds as they are. r²SCAN+rVV10 in our DFT code (PAW, 480 eV, dipole correction) relaxed up to 6 Å on each side of the interface, and the same atoms of each slab alone, for up to three pairs of endings. The values are those of the pair with the highest work of separation less the cost of its two cuts, which is the potential's less what the bare slabs gain in DFT. Band edges are those of the unstrained bulk crystals in HSE06, plus any spin–orbit shift from r²SCAN in VASP, lined up by the atoms' potentials in each slab's middle, and followed to the interface along any field there.", "check_against_measurements": {"summary": "The valence offsets were compared with published measurements on 103 pairs, whatever face was measured, and the conduction offsets on 40, many of them derived from measured gaps. They were 0.91 and 0.93 eV off (root mean square). Half of the valence offsets were within 0.38 eV, but 19 missed by over 1 eV, and the worst by 3.9 eV. Sorted afterwards, those with a face that is said to be made neutral by a partly filled plane, or with a warning of a field, did no better than predicting no change, and those with a gap of over 6 eV were about 1.2 eV off. The work and the dipole are unchecked. About a fifth of the library was added after this comparison: most of its magnets, ordered alloys and semimetals, every crystal of over 24 atoms, and those with Pr, Nd or a noble gas.", "properties": {"valence offset": {"bar": "missed, with a mean error in a change of 0.92 eV, against a bar of 0.35 and 1.76 for predicting no change", "least_change_taken_as_resolved": "0.95 eV"}, "conduction offset": {"bar": "missed, with a mean error in a change of 0.70 eV, against a bar of 0.35 and 1.42 for predicting no change", "least_change_taken_as_resolved": "0.95 eV"}}}, "known_limit": "Where our DFT code holds a lanthanide's 4f shell in the core, it uses pslibrary's PAW files with an added f projector. That projector was set by agreement with VASP, so a repeat in VASP isn't wholly independent.", "warnings": ["The 4f electrons of Lu are held in the core, as for a trivalent atom, by pslibrary's PAW files with an added f projector that was set by agreement with VASP.", "ScAlN₂ is a small ordered cell, which stands for a crystal whose mixed atoms are usually disordered. Its gap and band edges may differ from a random one's by a few tenths of an eV.", "Nothing tests how far the two crystals would react in time, or whether this interface could be grown. Other faces, endings or oxygen contents can give very different values."], "caution": "Some of these results are doubtful; see the notes after them.", "substrate": {"formula": "ScAlN2", "space_group": "Pmc2_1", "lattice_lengths_A": [3.322, 5.916, 4.934], "face": "(110)", "cells_in_the_ending": 1, "outer_planes_before_relaxing": "ScAlN₂, ScAlN₂ at 1.0 Å, ScAlN₂ at 3.0 Å", "on_the_relaxed_bare_face": "each element's outermost atom lies at a depth of 0.0 Å for Sc, 0.1 Å for N and 0.5 Å for Al", "hse06_gap_eV": 4.21, "r2scan_rvv10_gap_without_spin_orbit_coupling_eV": 3.37, "spin_orbit_coupling_included": false, "bare_ionisation_energy_eV": 5.17, "bare_electron_affinity_eV": 0.96}, "film": {"formula": "NaLuS2", "space_group": "R-3m", "lattice_lengths_A": [3.865, 3.865, 19.616], "face": "(0001)", "cells_in_the_ending": 2, "outer_planes_before_relaxing": "Na, S₂ at 1.8 Å", "on_the_relaxed_bare_face": "each element's outermost atom lies at a depth of 0.0 Å for Na, 1.4 Å for S and 2.9 Å for Lu", "note": "The lattice lengths are the unstrained crystal's, and the bare levels the strained film's.", "hse06_gap_eV": 3.25, "r2scan_rvv10_gap_without_spin_orbit_coupling_eV": 2.73, "spin_orbit_coupling_included": true, "bare_ionisation_energy_eV": 3.27, "bare_electron_affinity_eV": 0.02}, "fit": "8 cells of NaLuS₂(0001) on 3 of ScAlN₂(110), with [1-100] along [1-10], in 100.4 Å² and 264 atoms; the film is strained by +1.4% and −4.2% in the plane and +1.2% along its normal", "values": {"valence_offset_eV": 0.66, "conduction_offset_eV": -0.3, "work_of_separation_J_per_m2": 0.87, "shortest_distance_across_A": 2.24, "interface_dipole_eV": -1.24, "alignment": "straddling (type I), with the lower conduction edge in NaLuS₂ and the higher valence edge in NaLuS₂"}, "standard_errors": {}, "definitions": {"valence_offset_eV": "The film's valence edge less the substrate's.", "conduction_offset_eV": "The film's conduction edge less the substrate's.", "work_of_separation_J_per_m2": "The energy to part the interface into two relaxed slabs, with the film still strained.", "shortest_distance_across_A": "The shortest distance between an atom of the substrate and one of the film.", "interface_dipole_eV": "How far joining raises the film's levels against the substrate's, from where a common vacuum level puts them."}, "search": ["the learned potential PET-MAD, with D3's dispersion, relaxed 32 placings, and has a work of separation of 0.95 J/m² for this one", "ScAlN₂ ends, before relaxing and in one cell of its face, in ScAlN₂, ScAlN₂ at 1.0 Å, ScAlN₂ at 3.0 Å", "NaLuS₂(0001) is made neutral by a partly filled outer plane, and ends, before relaxing and in 2 cells of its face, in Na, S₂ at 1.8 Å", "ScAlN₂'s indices are on its ordered cell's axes, and its (110) is the (10-10) face of its parent wurtzite"], "other_endings": [], "bonding": "shortest distance across 2.24 Å (Na–N, the film's atom first); contacts within 1.17 times their covalent radii and 0.7 Å of both atoms' shortest: Na–N 6.0 per nm² at 2.24–2.74 Å, Na–Al 5.0 per nm² at 2.75–2.89 Å, S–Sc 2.0 per nm² at 2.86–2.96 Å, Na–Sc 1.0 per nm² at 3.00 Å", "structure": {"cell_A": [[0.0, 6.784, 0.0], [-14.802, 0.0, 0.0], [0.0, 0.0, 53.76]], "symbols": "N Sc Al N N Al Sc N N Sc Al N N Al Sc N N Sc Al N N Al Sc N N Sc Al N N Al Sc N N Sc Al N N Al Sc N N Sc Al N N Al Sc N N Sc Al N N Al Sc N N Sc Al N N Al Sc N N Sc Al N N Al Sc N N Sc Al N N Al Sc N N Sc Al N N Al Sc N N Sc Al N N Al Sc N N Sc Al N N Al Sc N N Sc Al N N Al Sc N N Sc Al N N Al Sc N N Sc Al N N Al Sc N N Sc Al N N Al Sc N N Sc Al N N Al Sc N N Sc Al N N Al Sc N N Sc Al N N Al Sc N N Sc Al N N Al Sc N Na S S Lu Lu S S Na Na S S Lu Lu S S Na Na S S Lu Lu S S Na Na S S Lu Lu S S Na Na S S Lu Lu S S Na Na S S Lu Lu S S Na Na S S Lu Lu S S Na Na S S Lu Lu S S Na Na S S Lu Lu S S Na Na S S Lu Lu S S Na Na S S Lu Lu S S Na Na S S Lu Lu S S Na", "substrate_atoms": 168, "positions_from_the_learned_potential_A": [[-5.37, 4.73, 7.46], [-7.35, 4.68, 7.3], [-7.2, 1.22, 7.78], [-5.46, 1.12, 7.41], [-7.93, 6.41, 8.23], [-9.83, 6.36, 8.26], [-4.94, 2.88, 8.29], [-7.7, 2.9, 8.39], [-5.26, 6.38, 10.23], [-7.41, 6.29, 10.26], [-7.3, 2.87, 10.31], [-5.43, 2.75, 10.32], [-7.9, 1.3, 11.12], [-9.79, 1.21, 11.19], [-4.94, 4.52, 11.23], [-7.71, 4.48, 11.28], [-5.24, 1.23, 13.09], [-7.4, 1.18, 13.12], [-7.31, 4.5, 13.16], [-5.43, 4.39, 13.22], [-7.9, 2.95, 14.03], [-9.78, 2.85, 14.09], [-4.94, 6.16, 14.13], [-7.71, 6.12, 14.16], [-5.24, 2.85, 15.99], [-7.4, 2.81, 16.01], [-7.31, 6.12, 16.06], [-5.43, 6.02, 16.12], [-7.9, 4.58, 16.93], [-9.78, 4.47, 16.98], [-4.94, 1.0, 17.03], [-7.71, 0.96, 17.05], [-5.24, 4.48, 18.89], [-7.4, 4.44, 18.91], [-7.31, 0.96, 18.95], [-5.43, 0.86, 19.01], [-7.9, 6.2, 19.82], [-9.78, 6.1, 19.88], [-4.94, 2.63, 19.93], [-7.71, 2.59, 19.95], [-5.27, 6.12, 21.75], [-7.43, 6.08, 21.8], [-7.34, 2.6, 21.84], [-5.45, 2.52, 21.94], [-7.91, 1.05, 22.73], [-9.78, 0.92, 22.76], [-4.92, 4.33, 22.76], [-7.78, 4.22, 22.77], [-5.21, 0.86, 24.64], [-7.35, 0.88, 24.73], [-7.33, 4.24, 24.62], [-5.45, 4.19, 24.8], [-7.86, 2.69, 25.49], [-9.6, 2.54, 25.18], [-4.88, 5.89, 25.87], [-7.74, 5.8, 25.56], [-0.44, 4.73, 7.46], [-2.42, 4.68, 7.3], [-2.27, 1.22, 7.78], [-0.53, 1.12, 7.41], [-3.0, 6.41, 8.23], [-4.9, 6.36, 8.26], [-0.01, 2.88, 8.29], [-2.77, 2.9, 8.39], [-0.33, 6.38, 10.23], [-2.48, 6.29, 10.26], [-2.37, 2.87, 10.31], [-0.5, 2.75, 10.32], [-2.96, 1.3, 11.12], [-4.86, 1.21, 11.19], [-0.01, 4.52, 11.23], [-2.78, 4.48, 11.28], [-0.31, 1.23, 13.09], [-2.47, 1.18, 13.12], [-2.38, 4.5, 13.16], [-0.5, 4.39, 13.22], [-2.96, 2.95, 14.03], [-4.84, 2.85, 14.09], [-0.0, 6.16, 14.13], [-2.77, 6.12, 14.16], [-0.31, 2.85, 15.99], [-2.47, 2.81, 16.01], [-2.38, 6.12, 16.06], [-0.5, 6.02, 16.12], [-2.96, 4.58, 16.93], [-4.84, 4.47, 16.98], [-0.0, 1.0, 17.03], [-2.77, 0.96, 17.05], [-0.31, 4.48, 18.89], [-2.47, 4.44, 18.91], [-2.38, 0.96, 18.95], [-0.5, 0.86, 19.01], [-2.96, 6.2, 19.82], [-4.84, 6.1, 19.88], [-0.0, 2.63, 19.93], [-2.77, 2.59, 19.95], [-0.29, 6.12, 21.76], [-2.45, 6.09, 21.78], [-2.37, 2.6, 21.83], [-0.48, 2.52, 21.94], [-2.98, 1.06, 22.69], [-4.84, 0.93, 22.7], [-14.79, 4.33, 22.79], [-2.78, 4.23, 22.75], [-0.39, 0.87, 24.6], [-2.55, 0.88, 24.72], [-2.44, 4.23, 24.65], [-0.55, 4.17, 24.81], [-3.01, 2.69, 25.49], [-4.75, 2.56, 25.16], [-0.13, 5.96, 25.82], [-2.89, 5.79, 25.58], [-10.3, 4.73, 7.46], [-12.29, 4.68, 7.3], [-12.13, 1.22, 7.78], [-10.4, 1.12, 7.41], [-12.87, 6.41, 8.23], [-14.77, 6.36, 8.26], [-9.88, 2.88, 8.29], [-12.64, 2.9, 8.39], [-10.19, 6.38, 10.23], [-12.35, 6.29, 10.26], [-12.24, 2.87, 10.31], [-10.37, 2.75, 10.32], [-12.83, 1.3, 11.12], [-14.72, 1.21, 11.19], [-9.88, 4.52, 11.23], [-12.64, 4.48, 11.28], [-10.18, 1.23, 13.09], [-12.34, 1.18, 13.12], [-12.24, 4.5, 13.16], [-10.36, 4.39, 13.22], [-12.83, 2.95, 14.03], [-14.71, 2.85, 14.09], [-9.87, 6.16, 14.13], [-12.64, 6.12, 14.16], [-10.18, 2.85, 15.99], [-12.34, 2.81, 16.01], [-12.24, 6.12, 16.06], [-10.36, 6.02, 16.12], [-12.83, 4.58, 16.93], [-14.71, 4.47, 16.98], [-9.87, 1.0, 17.03], [-12.64, 0.96, 17.05], [-10.18, 4.48, 18.89], [-12.34, 4.44, 18.91], [-12.24, 0.96, 18.95], [-10.36, 0.86, 19.01], [-12.83, 6.2, 19.82], [-14.71, 6.1, 19.88], [-9.87, 2.63, 19.93], [-12.64, 2.59, 19.95], [-10.19, 6.12, 21.77], [-12.35, 6.1, 21.81], [-12.25, 2.59, 21.87], [-10.36, 2.52, 21.97], [-12.82, 1.06, 22.79], [-14.7, 0.92, 22.73], [-9.94, 4.33, 22.85], [-12.63, 4.23, 22.83], [-10.16, 0.84, 24.71], [-12.34, 0.85, 24.84], [-12.35, 4.26, 24.77], [-10.43, 4.17, 24.98], [-12.93, 2.68, 25.64], [-14.65, 2.53, 25.11], [-9.65, 5.9, 25.99], [-12.94, 5.81, 25.61], [-10.59, 4.04, 46.46], [-10.59, 6.23, 45.03], [-12.44, 2.84, 45.07], [-10.59, 1.66, 43.56], [-12.45, 5.09, 43.51], [-10.59, 3.9, 42.03], [-12.44, 0.54, 42.03], [-12.44, 2.77, 40.24], [-10.59, 6.16, 40.24], [-12.44, 5.05, 38.44], [-10.59, 1.66, 38.44], [-12.44, 0.5, 36.94], [-10.59, 3.9, 36.94], [-12.44, 2.75, 35.44], [-10.59, 6.14, 35.44], [-10.59, 1.63, 33.63], [-12.44, 5.03, 33.63], [-10.54, 3.84, 31.9], [-12.43, 0.46, 31.96], [-10.6, 6.11, 30.42], [-12.44, 2.67, 30.46], [-10.62, 1.47, 28.87], [-12.43, 4.94, 29.06], [-11.26, 3.43, 27.3], [-14.29, 4.04, 46.46], [-14.29, 6.23, 45.03], [-1.34, 2.84, 45.07], [-14.3, 1.66, 43.56], [-1.34, 5.09, 43.51], [-14.29, 3.9, 42.03], [-1.34, 0.54, 42.03], [-1.34, 2.77, 40.24], [-14.29, 6.16, 40.24], [-1.34, 5.05, 38.44], [-14.29, 1.66, 38.44], [-1.34, 0.5, 36.94], [-14.29, 3.9, 36.94], [-1.34, 2.75, 35.44], [-14.29, 6.14, 35.44], [-14.29, 1.63, 33.63], [-1.34, 5.03, 33.63], [-14.32, 3.85, 31.92], [-1.38, 0.48, 31.88], [-14.28, 6.12, 30.44], [-1.33, 2.69, 30.35], [-14.27, 1.5, 28.92], [-1.19, 5.02, 28.8], [-14.03, 3.69, 27.52], [-3.19, 4.04, 46.46], [-3.19, 6.23, 45.03], [-5.04, 2.84, 45.07], [-3.19, 1.66, 43.56], [-5.04, 5.09, 43.51], [-3.19, 3.9, 42.03], [-5.04, 0.54, 42.03], [-5.04, 2.77, 40.24], [-3.19, 6.16, 40.24], [-5.04, 5.05, 38.44], [-3.19, 1.66, 38.44], [-5.04, 0.5, 36.94], [-3.19, 3.9, 36.94], [-5.04, 2.75, 35.44], [-3.19, 6.14, 35.44], [-3.19, 1.63, 33.63], [-5.04, 5.03, 33.63], [-3.22, 3.91, 31.77], [-5.06, 0.46, 31.77], [-3.17, 6.16, 30.25], [-5.05, 2.68, 30.27], [-3.16, 1.56, 28.85], [-5.05, 5.03, 28.61], [-2.97, 3.81, 27.42], [-6.89, 4.04, 46.46], [-6.89, 6.23, 45.03], [-8.74, 2.84, 45.07], [-6.89, 1.66, 43.56], [-8.75, 5.09, 43.51], [-6.89, 3.9, 42.03], [-8.74, 0.54, 42.03], [-8.74, 2.77, 40.24], [-6.89, 6.16, 40.24], [-8.74, 5.05, 38.44], [-6.89, 1.66, 38.44], [-8.74, 0.5, 36.94], [-6.89, 3.9, 36.94], [-8.74, 2.75, 35.44], [-6.89, 6.14, 35.44], [-6.89, 1.63, 33.63], [-8.74, 5.03, 33.63], [-6.89, 3.91, 31.73], [-8.7, 0.48, 31.84], [-6.92, 6.15, 30.21], [-8.76, 2.69, 30.28], [-6.89, 1.55, 28.79], [-8.93, 4.99, 28.72], [-7.09, 3.77, 27.33]], "relaxed_positions_A": [[-5.37, 4.73, 7.46], [-7.35, 4.68, 7.3], [-7.2, 1.22, 7.78], [-5.46, 1.12, 7.41], [-7.93, 6.41, 8.23], [-9.83, 6.36, 8.26], [-4.94, 2.88, 8.29], [-7.7, 2.9, 8.39], [-5.26, 6.38, 10.23], [-7.41, 6.29, 10.26], [-7.3, 2.87, 10.31], [-5.43, 2.75, 10.32], [-7.9, 1.3, 11.12], [-9.79, 1.21, 11.19], [-4.94, 4.52, 11.23], [-7.71, 4.48, 11.28], [-5.24, 1.23, 13.09], [-7.4, 1.18, 13.12], [-7.31, 4.5, 13.16], [-5.43, 4.39, 13.22], [-7.9, 2.95, 14.03], [-9.78, 2.85, 14.09], [-4.94, 6.16, 14.13], [-7.71, 6.12, 14.16], [-5.24, 2.85, 15.99], [-7.4, 2.81, 16.01], [-7.31, 6.12, 16.06], [-5.43, 6.02, 16.12], [-7.9, 4.58, 16.93], [-9.78, 4.47, 16.98], [-4.94, 1.0, 17.03], [-7.71, 0.96, 17.05], [-5.24, 4.48, 18.89], [-7.4, 4.44, 18.91], [-7.31, 0.96, 18.95], [-5.43, 0.86, 19.01], [-7.9, 6.2, 19.82], [-9.78, 6.1, 19.88], [-4.94, 2.63, 19.93], [-7.71, 2.59, 19.95], [-5.27, 6.11, 21.75], [-7.43, 6.07, 21.8], [-7.33, 2.59, 21.84], [-5.44, 2.52, 21.93], [-7.9, 1.04, 22.72], [-9.77, 0.92, 22.77], [-4.92, 4.32, 22.78], [-7.78, 4.21, 22.76], [-5.22, 0.86, 24.63], [-7.36, 0.87, 24.72], [-7.33, 4.23, 24.61], [-5.45, 4.19, 24.8], [-7.87, 2.69, 25.48], [-9.61, 2.53, 25.21], [-4.88, 5.89, 25.89], [-7.76, 5.8, 25.53], [-0.44, 4.73, 7.46], [-2.42, 4.68, 7.3], [-2.27, 1.22, 7.78], [-0.53, 1.12, 7.41], [-3.0, 6.41, 8.23], [-4.9, 6.36, 8.26], [-0.01, 2.88, 8.29], [-2.77, 2.9, 8.39], [-0.33, 6.38, 10.23], [-2.48, 6.29, 10.26], [-2.37, 2.87, 10.31], [-0.5, 2.75, 10.32], [-2.96, 1.3, 11.12], [-4.86, 1.21, 11.19], [-0.01, 4.52, 11.23], [-2.78, 4.48, 11.28], [-0.31, 1.23, 13.09], [-2.47, 1.18, 13.12], [-2.38, 4.5, 13.16], [-0.5, 4.39, 13.22], [-2.96, 2.95, 14.03], [-4.84, 2.85, 14.09], [-0.0, 6.16, 14.13], [-2.77, 6.12, 14.16], [-0.31, 2.85, 15.99], [-2.47, 2.81, 16.01], [-2.38, 6.12, 16.06], [-0.5, 6.02, 16.12], [-2.96, 4.58, 16.93], [-4.84, 4.47, 16.98], [-0.0, 1.0, 17.03], [-2.77, 0.96, 17.05], [-0.31, 4.48, 18.89], [-2.47, 4.44, 18.91], [-2.38, 0.96, 18.95], [-0.5, 0.86, 19.01], [-2.96, 6.2, 19.82], [-4.84, 6.1, 19.88], [-0.0, 2.63, 19.93], [-2.77, 2.59, 19.95], [-0.3, 6.12, 21.75], [-2.46, 6.09, 21.79], [-2.37, 2.59, 21.84], [-0.47, 2.52, 21.94], [-2.97, 1.05, 22.68], [-4.84, 0.92, 22.71], [-14.8, 4.33, 22.81], [-2.78, 4.22, 22.75], [-0.4, 0.87, 24.6], [-2.56, 0.87, 24.72], [-2.44, 4.23, 24.65], [-0.56, 4.17, 24.82], [-3.02, 2.69, 25.48], [-4.77, 2.56, 25.2], [-0.12, 5.97, 25.84], [-2.91, 5.79, 25.55], [-10.3, 4.73, 7.46], [-12.29, 4.68, 7.3], [-12.13, 1.22, 7.78], [-10.4, 1.12, 7.41], [-12.87, 6.41, 8.23], [-14.77, 6.36, 8.26], [-9.88, 2.88, 8.29], [-12.64, 2.9, 8.39], [-10.19, 6.38, 10.23], [-12.35, 6.29, 10.26], [-12.24, 2.87, 10.31], [-10.37, 2.75, 10.32], [-12.83, 1.3, 11.12], [-14.72, 1.21, 11.19], [-9.88, 4.52, 11.23], [-12.64, 4.48, 11.28], [-10.18, 1.23, 13.09], [-12.34, 1.18, 13.12], [-12.24, 4.5, 13.16], [-10.36, 4.39, 13.22], [-12.83, 2.95, 14.03], [-14.71, 2.85, 14.09], [-9.87, 6.16, 14.13], [-12.64, 6.12, 14.16], [-10.18, 2.85, 15.99], [-12.34, 2.81, 16.01], [-12.24, 6.12, 16.06], [-10.36, 6.02, 16.12], [-12.83, 4.58, 16.93], [-14.71, 4.47, 16.98], [-9.87, 1.0, 17.03], [-12.64, 0.96, 17.05], [-10.18, 4.48, 18.89], [-12.34, 4.44, 18.91], [-12.24, 0.96, 18.95], [-10.36, 0.86, 19.01], [-12.83, 6.2, 19.82], [-14.71, 6.1, 19.88], [-9.87, 2.63, 19.93], [-12.64, 2.59, 19.95], [-10.19, 6.11, 21.77], [-12.35, 6.09, 21.82], [-12.24, 2.59, 21.87], [-10.35, 2.52, 21.96], [-12.82, 1.05, 22.78], [-14.7, 0.92, 22.74], [-9.94, 4.33, 22.87], [-12.63, 4.22, 22.83], [-10.17, 0.84, 24.71], [-12.34, 0.85, 24.83], [-12.35, 4.25, 24.77], [-10.43, 4.16, 24.99], [-12.94, 2.68, 25.63], [-14.66, 2.53, 25.14], [-9.64, 5.9, 26.0], [-12.96, 5.81, 25.57], [-10.58, 4.04, 46.49], [-10.58, 6.22, 45.06], [-12.43, 2.83, 45.1], [-10.58, 1.65, 43.59], [-12.43, 5.09, 43.54], [-10.58, 3.89, 42.06], [-12.43, 0.53, 42.06], [-12.43, 2.76, 40.27], [-10.58, 6.15, 40.27], [-12.43, 5.04, 38.46], [-10.58, 1.65, 38.46], [-12.43, 0.5, 36.96], [-10.58, 3.89, 36.96], [-12.43, 2.74, 35.46], [-10.58, 6.13, 35.46], [-10.58, 1.63, 33.66], [-12.43, 5.02, 33.66], [-10.52, 3.84, 31.9], [-12.41, 0.46, 31.97], [-10.59, 6.11, 30.43], [-12.43, 2.67, 30.48], [-10.61, 1.48, 28.89], [-12.43, 4.94, 29.09], [-11.28, 3.44, 27.32], [-14.28, 4.04, 46.49], [-14.28, 6.22, 45.06], [-1.33, 2.83, 45.1], [-14.28, 1.65, 43.59], [-1.33, 5.09, 43.54], [-14.28, 3.89, 42.06], [-1.33, 0.53, 42.06], [-1.33, 2.76, 40.27], [-14.28, 6.15, 40.27], [-1.33, 5.04, 38.46], [-14.28, 1.65, 38.46], [-1.33, 0.5, 36.96], [-14.28, 3.89, 36.96], [-1.33, 2.74, 35.46], [-14.28, 6.13, 35.46], [-14.28, 1.63, 33.66], [-1.33, 5.02, 33.66], [-14.31, 3.85, 31.93], [-1.38, 0.47, 31.88], [-14.27, 6.12, 30.46], [-1.32, 2.68, 30.37], [-14.26, 1.5, 28.96], [-1.18, 5.02, 28.82], [-14.03, 3.67, 27.55], [-3.18, 4.04, 46.49], [-3.18, 6.22, 45.06], [-5.03, 2.83, 45.1], [-3.18, 1.65, 43.59], [-5.03, 5.09, 43.54], [-3.18, 3.89, 42.06], [-5.03, 0.53, 42.06], [-5.03, 2.76, 40.27], [-3.18, 6.15, 40.27], [-5.03, 5.04, 38.46], [-3.18, 1.65, 38.46], [-5.03, 0.5, 36.96], [-3.18, 3.89, 36.96], [-5.03, 2.74, 35.46], [-3.18, 6.13, 35.46], [-3.18, 1.63, 33.66], [-5.03, 5.02, 33.66], [-3.21, 3.92, 31.76], [-5.05, 0.46, 31.75], [-3.17, 6.15, 30.25], [-5.03, 2.67, 30.27], [-3.15, 1.56, 28.86], [-5.04, 5.03, 28.61], [-2.94, 3.79, 27.43], [-6.88, 4.04, 46.49], [-6.88, 6.22, 45.06], [-8.73, 2.83, 45.1], [-6.88, 1.65, 43.59], [-8.73, 5.09, 43.54], [-6.88, 3.89, 42.06], [-8.73, 0.53, 42.06], [-8.73, 2.76, 40.27], [-6.88, 6.15, 40.27], [-8.73, 5.04, 38.46], [-6.88, 1.65, 38.46], [-8.73, 0.5, 36.96], [-6.88, 3.89, 36.96], [-8.73, 2.74, 35.46], [-6.88, 6.13, 35.46], [-6.88, 1.63, 33.66], [-8.73, 5.02, 33.66], [-6.88, 3.92, 31.71], [-8.68, 0.48, 31.82], [-6.92, 6.14, 30.2], [-8.75, 2.69, 30.28], [-6.88, 1.56, 28.8], [-8.92, 4.98, 28.73], [-7.09, 3.76, 27.34]], "largest_force_eV_per_A": 0.053}, "notes_on_the_results": {"warnings": ["NaLuS₂'s bare levels, and so the dipole, are those of its partly filled plane, and may be far from a real surface's. So may the line-up, where the crystals hardly bond."]}, "run_times": ["structure search with the learned potential PET-MAD and D3 (264 atoms): 454 s on 16 vCPUs (AMD EPYC).", "r²SCAN+rVV10 potentials and edges of a bulk crystal in our DFT code (8 atoms): 4 s on 16 vCPUs (AMD EPYC).", "HSE06 band edges of a bulk crystal in our DFT code (8 atoms): 5 s on 16 vCPUs (AMD EPYC).", "r²SCAN+rVV10 potentials and edges of a bulk crystal in our DFT code (4 atoms): 4 s on 16 vCPUs (AMD EPYC).", "HSE06 band edges of a bulk crystal in our DFT code (4 atoms): 17 s on 16 vCPUs (AMD EPYC).", "r²SCAN+rVV10 relaxation of a slab in our DFT code (264 atoms): 2,427 s on 60 vCPUs (Intel Xeon).", "r²SCAN+rVV10 single point of a slab in our DFT code (264 atoms): 689 s on 60 vCPUs (Intel Xeon).", "r²SCAN+rVV10 relaxation of a slab in our DFT code (168 atoms): 127 s on 16 vCPUs (AMD EPYC).", "r²SCAN+rVV10 single point of a slab in our DFT code (168 atoms): 56 s on 16 vCPUs (AMD EPYC).", "r²SCAN+rVV10 relaxation of a slab in our DFT code (96 atoms): 1,091 s on 16 vCPUs (Intel Xeon).", "r²SCAN+rVV10 single point of a slab in our DFT code (96 atoms): 338 s on 16 vCPUs (Intel Xeon)."]}